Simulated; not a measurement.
{"material": "R-3m PtCoO₂(0001) on P2₁/c Ba₂TiO₄(001)", "family": "metals on semiconductors and insulators", "design": {"substrate": "Ba2TiO4", "film": "PtCoO2", "fit": 1}, "method": "One abrupt interface between two stoichiometric slabs in vacuum, at 0 K, with the film strained to the substrate. Indices are on the axes of each space group's standard setting. Each crystal was relaxed beforehand in r²SCAN+rVV10 in VASP. The learned potential PET-MAD ranked its faces and endings, and with D3 chose the arrangement, and but for magnetic metals and some other magnets set the film's thinning and inner displacements and each slab's far face, which DFT holds as they are. r²SCAN+rVV10 in our DFT code (PAW, 480 eV, dipole correction) relaxed up to 6 Å on each side of the interface, and the same atoms of each slab alone, for up to three pairs of endings. The values are those of the pair with the highest work of separation less the cost of its two cuts, which is the potential's less what the bare slabs gain in DFT. Band edges are those of the unstrained bulk crystals in HSE06, plus any spin–orbit shift from r²SCAN in VASP, lined up by the atoms' potentials in each slab's middle, and followed to the interface along any field there.", "check_against_measurements": {"summary": "The barriers were compared with published measurements on 249 pairs, whatever face was measured and with a pair's two barriers related by its measured gap, and were 0.45 eV off for electrons and 0.53 for holes (root mean square), with the largest misses on wide gaps. Their differences between two substrates under one metal beat predicting none, though for electrons only narrowly without the gaps of over 5 eV, but those between two metals on one substrate didn't: they were 0.44 eV off against 0.38, though 70% of those measured at 0.2 eV or more had the right sign. The works were compared with those of 62 pairs, mostly from liquid drops on ceramics or glass and then raised by 28% (the median by which the solid metals' calculated surface energies exceed their liquids' measured surface tensions), and were 0.76 J/m² too high on average, most of all on nitrides, SiC and diamond, and their differences were worse than predicting none (1.04 against 0.54 J/m²). The dipole is unchecked. Where two metals' barriers were calculated to differ by 0.65 eV or more, the measured difference was typically a third of that, so a ranking of metals is the calculation's, and may not hold in real contacts. The 25 electron barriers that were calculated at 0.6 eV or less, with 1.5 eV or more for holes, were 0.5 eV too low on average. About a fifth of the library was added after this comparison: most of its magnets, ordered alloys and semimetals, every crystal of over 24 atoms, and those with Pr, Nd or a noble gas. Eleven electron barriers with those metals, seven of them Cr's, were then 0.77 eV off, or 0.43 without Cr on BN, which was 2.2 eV too low. Three more were stopped unfinished.", "properties": {"electron barrier": {"bar": "missed, with an error in a change of substrate of 0.63 eV, against a bar of 0.40 and 1.31 for predicting no change", "least_change_taken_as_resolved": "0.65 eV"}, "hole barrier": {"bar": "missed, with an error in a change of substrate of 0.80 eV, against a bar of 0.40 and 1.71 for predicting no change", "least_change_taken_as_resolved": "0.8 eV"}}, "failed": {"a barrier's change between two metals on one substrate": "an error of 0.44 eV, against a bar of 0.40 and 0.38 for predicting no change", "work of separation": "an error in a change of 1.04 J/m², against a bar of 0.45 and 0.54 for predicting no change"}}, "known_limit": "Against measurements of liquid metals on crystals with a gap, this method's works of separation did worse than predicting no change. They are those of ideal, clean faces, and can be many times the measured ones, above all on diamond, SiC and nitrides.", "warnings": ["Only those faces of Ba₂TiO₄ that have small cells were tried, so it may have one of lower energy.", "Nothing tests how far the two crystals would react in time, or whether this interface could be grown. Other faces, endings or oxygen contents can give very different values."], "substrate": {"formula": "Ba2TiO4", "space_group": "P2_1/c", "lattice_lengths_A": [6.095, 7.654, 11.82], "face": "(001)", "cells_in_the_ending": 1, "outer_planes_before_relaxing": "BaO, O at 0.6 Å, BaTiO₂ at 1.3 Å, BaTiO₂ at 2.9 Å", "on_the_relaxed_bare_face": "each element's outermost atom lies at a depth of 0.0 Å for Ba, 0.4 Å for O and 1.1 Å for Ti", "hse06_gap_eV": 5.76, "r2scan_rvv10_gap_without_spin_orbit_coupling_eV": 4.77, "spin_orbit_coupling_included": true, "bare_ionisation_energy_eV": 5.33, "bare_electron_affinity_eV": -0.44}, "film": {"formula": "PtCoO2", "space_group": "R-3m", "lattice_lengths_A": [2.815, 2.815, 17.819], "face": "(0001)", "cells_in_the_ending": 1, "outer_planes_before_relaxing": "Pt, O at 2.0 Å, Co at 3.0 Å", "on_the_relaxed_bare_face": "each element's outermost atom lies at a depth of 0.0 Å for Pt, 2.1 Å for O and 3.0 Å for Co", "note": "The lattice lengths are the unstrained crystal's, and the bare levels the strained film's.", "bare_work_function_eV": 5.39}, "fit": "14 cells of PtCoO₂(0001) on 2 of Ba₂TiO₄(001), with [01-10] along [110], in 93.3 Å² and 224 atoms; the film is strained by +0.8% and −3.6% in the plane and +0.8% along its normal", "values": {"electron_barrier_eV": 3.52, "hole_barrier_eV": 2.25, "work_of_separation_J_per_m2": 1.45, "shortest_distance_across_A": 2.03, "interface_dipole_eV": 2.31}, "standard_errors": {}, "definitions": {"electron_barrier_eV": "The substrate's conduction edge less the Fermi level.", "hole_barrier_eV": "The Fermi level less the substrate's valence edge.", "work_of_separation_J_per_m2": "The energy to part the interface into two relaxed slabs, with the film still strained.", "shortest_distance_across_A": "The shortest distance between an atom of the substrate and one of the film.", "interface_dipole_eV": "How far joining raises the film's levels against the substrate's, from where a common vacuum level puts them."}, "search": ["the learned potential PET-MAD, with D3's dispersion, relaxed 64 placings of 2 pairs of endings, and has a work of separation of 1.49 J/m² for this one", "Ba₂TiO₄ ends, before relaxing and in one cell of its face, in BaO, O at 0.6 Å, BaTiO₂ at 1.3 Å, BaTiO₂ at 2.9 Å", "PtCoO₂ ends, before relaxing and in one cell of its face, in Pt, O at 2.0 Å, Co at 3.0 Å"], "other_endings": ["in the same DFT with PtCoO₂ ending in O, Co at 1.0 Å, O at 1.9 Å, which ranks 0.68 J/m² behind: electron barrier 5.08 eV, hole barrier 0.68 eV, dipole +3.27 eV and work of separation 0.84 J/m², with a bare work function of 7.92 eV for PtCoO₂ and O–Ba nearest across (its joined cell's furthest atom, of Ba, moved 1.18 Å; less sure, for charge in r²SCAN's own bands)"], "bonding": "shortest distance across 2.03 Å (Pt–O, the film's atom first); contacts within 1.17 times their covalent radii and 0.7 Å of both atoms' shortest: Pt–O 4.3 per nm² at 2.03–2.07 Å, Pt–Ba 8.6 per nm² at 2.66–3.61 Å, Pt–Ti 2.1 per nm² at 2.88–3.40 Å", "structure": {"cell_A": [[6.096, 7.654, 0.0], [-6.096, 7.654, 0.0], [0.0, 0.0, 46.08]], "symbols": "Ba O O Ti Ba O O O O Ba Ti O O Ba Ba O O Ti Ba O O O O Ba Ti O O Ba Ba O O Ti Ba O O O O Ba Ti O O Ba Ba O O Ti Ba O O O O Ba Ti O O Ba Ba O O Ti Ba O O O O Ba Ti O O Ba Ba O O Ti Ba O O O O Ba Ti O O Ba Ba O O Ti Ba O O O O Ba Ti O O Ba Ba O O Ti Ba O O O O Ba Ti O O Ba O Co O Pt O Co O Pt O Co O Pt O Co O Pt O Co O Pt O Co O Pt O Co O Pt O Co O Pt O Co O Pt O Co O Pt O Co O Pt O Co O Pt O Co O Pt O Co O Pt O Co O Pt O Co O Pt O Co O Pt O Co O Pt O Co O Pt O Co O Pt O Co O Pt O Co O Pt O Co O Pt O Co O Pt O Co O Pt O Co O Pt O Co O Pt O Co O Pt", "substrate_atoms": 112, "positions_from_the_learned_potential_A": [[0.07, 11.18, 7.1], [-1.58, 9.35, 7.51], [-4.59, 8.99, 7.62], [-3.14, 9.85, 8.24], [2.85, 6.55, 8.31], [-0.65, 13.57, 8.19], [2.6, 4.0, 8.12], [0.0, 11.27, 9.78], [-2.96, 9.15, 9.94], [-0.22, 8.72, 9.78], [-0.32, 13.05, 9.87], [1.18, 6.27, 10.44], [4.34, 5.86, 10.9], [2.5, 3.82, 11.17], [-3.36, 7.66, 12.24], [0.94, 2.03, 12.36], [-2.0, 10.14, 12.87], [-0.47, 9.34, 13.45], [-0.64, 12.69, 13.53], [2.04, 5.21, 13.55], [5.35, 7.57, 13.61], [-3.47, 7.74, 15.03], [-0.17, 10.1, 15.09], [-3.58, 10.28, 15.11], [2.35, 5.97, 15.19], [3.88, 5.17, 15.77], [0.94, 5.62, 16.28], [5.24, 7.65, 16.4], [-0.63, 11.48, 17.48], [-2.42, 9.45, 17.6], [0.73, 1.34, 18.1], [-3.83, 9.79, 18.69], [2.1, 6.45, 18.77], [4.78, 6.27, 18.79], [1.98, 3.91, 18.85], [-0.73, 11.4, 20.27], [-3.53, 9.04, 20.33], [-0.84, 8.86, 20.35], [-1.01, 13.17, 20.42], [0.52, 6.31, 21.01], [3.67, 5.86, 21.52], [1.88, 3.83, 21.64], [-4.1, 7.59, 22.88], [0.36, 2.02, 22.63], [-2.58, 10.45, 23.42], [-1.08, 9.49, 23.73], [-1.26, 12.72, 24.52], [1.32, 5.38, 24.55], [4.84, 7.67, 23.91], [-4.28, 7.83, 25.74], [-0.54, 10.19, 25.3], [1.73, 2.87, 25.81], [1.7, 6.26, 26.1], [2.95, 5.12, 26.88], [0.13, 6.34, 27.01], [4.74, 8.06, 26.54], [0.07, 3.53, 7.1], [4.51, 9.35, 7.51], [1.51, 8.99, 7.62], [2.96, 9.85, 8.24], [-3.24, 6.55, 8.31], [-0.65, 5.92, 8.19], [2.6, 11.65, 8.12], [0.0, 3.62, 9.78], [3.13, 9.15, 9.94], [-0.22, 1.07, 9.78], [-0.32, 5.39, 9.87], [-4.91, 6.27, 10.44], [-1.76, 5.86, 10.9], [2.5, 11.48, 11.17], [2.73, 7.66, 12.24], [0.94, 9.69, 12.36], [4.09, 10.14, 12.87], [-0.47, 1.69, 13.45], [-0.64, 5.03, 13.53], [-4.05, 5.21, 13.55], [-0.75, 7.57, 13.61], [2.63, 7.74, 15.03], [-0.17, 2.44, 15.09], [2.52, 10.28, 15.11], [-3.75, 5.97, 15.19], [-2.21, 5.17, 15.77], [0.94, 13.28, 16.28], [-0.86, 7.65, 16.4], [-0.63, 3.82, 17.48], [3.67, 9.45, 17.6], [0.73, 8.99, 18.1], [2.26, 9.79, 18.69], [-4.0, 6.45, 18.77], [-1.32, 6.27, 18.79], [1.98, 11.56, 18.85], [-0.73, 3.74, 20.27], [2.57, 9.04, 20.33], [-0.84, 1.21, 20.35], [-1.01, 5.51, 20.42], [0.52, 13.97, 21.01], [-2.42, 5.86, 21.52], [1.88, 11.48, 21.64], [2.14, 7.63, 22.78], [0.29, 9.61, 22.57], [3.48, 10.24, 23.21], [-1.06, 1.8, 23.71], [-1.38, 5.14, 24.33], [1.54, 12.9, 24.73], [-1.54, 7.74, 23.96], [2.31, 7.86, 25.54], [-0.74, 2.64, 25.29], [1.94, 10.42, 25.87], [-4.44, 6.15, 26.34], [-2.72, 5.51, 26.88], [-0.13, 13.52, 26.96], [-1.64, 8.13, 26.51], [1.72, 3.6, 38.98], [2.74, 4.86, 38.09], [3.76, 6.11, 37.07], [3.75, 6.12, 35.1], [3.74, 6.11, 33.08], [1.72, 3.56, 32.09], [2.74, 4.8, 31.02], [2.81, 4.9, 28.94], [2.16, 6.33, 38.98], [3.18, 7.59, 38.09], [4.19, 8.85, 37.07], [4.19, 8.85, 35.1], [4.2, 8.85, 33.11], [2.16, 6.28, 32.07], [3.19, 7.55, 31.17], [3.04, 7.59, 29.11], [4.77, 7.43, 38.98], [-0.31, 1.03, 38.09], [0.71, 2.29, 37.07], [0.71, 2.29, 35.1], [0.72, 2.32, 33.11], [4.78, 7.37, 32.12], [-0.31, 0.98, 31.22], [-0.16, 1.15, 29.14], [-0.89, 2.51, 38.98], [0.13, 3.77, 38.09], [1.14, 5.02, 37.07], [1.14, 5.03, 35.1], [1.13, 5.05, 33.07], [-0.89, 2.47, 32.13], [0.12, 3.71, 31.15], [0.05, 3.74, 28.99], [-0.45, 5.24, 38.98], [0.56, 6.5, 38.09], [1.58, 7.75, 37.07], [1.58, 7.76, 35.1], [1.59, 7.74, 33.1], [-0.46, 5.19, 32.07], [0.55, 6.46, 31.06], [0.42, 6.45, 29.03], [-0.02, 7.97, 38.98], [1.0, 9.23, 38.09], [2.02, 10.49, 37.07], [2.01, 10.49, 35.1], [2.02, 10.51, 33.11], [-0.0, 7.92, 32.14], [1.0, 9.17, 31.21], [0.99, 9.24, 28.91], [2.59, 9.07, 38.98], [3.61, 10.33, 38.09], [-1.47, 3.93, 37.07], [-1.47, 3.93, 35.1], [-1.47, 3.96, 33.09], [2.6, 9.02, 32.14], [3.61, 10.26, 31.2], [3.59, 10.24, 28.89], [-3.07, 4.15, 38.98], [-2.05, 5.41, 38.09], [-1.03, 6.66, 37.07], [-1.04, 6.67, 35.1], [-1.03, 6.65, 33.1], [-3.07, 4.09, 32.1], [-2.07, 5.34, 31.05], [-2.23, 5.36, 28.94], [-2.63, 6.88, 38.98], [-1.61, 8.14, 38.09], [-0.6, 9.39, 37.07], [-0.6, 9.4, 35.1], [-0.58, 9.4, 33.12], [-2.63, 6.81, 32.14], [-1.61, 8.09, 31.26], [-1.68, 8.22, 29.25], [-2.19, 9.61, 38.98], [-1.18, 10.87, 38.09], [-0.16, 12.13, 37.07], [-0.16, 12.13, 35.1], [-0.19, 12.15, 33.09], [-2.2, 9.58, 32.16], [-1.18, 10.81, 31.17], [-1.15, 10.84, 29.02], [-1.76, 12.35, 38.98], [-0.74, 13.61, 38.09], [0.27, 14.86, 37.07], [0.27, 14.87, 35.1], [0.26, 14.86, 33.11], [-1.77, 12.31, 32.07], [-0.74, 13.56, 31.05], [-0.58, 13.59, 29.0], [0.42, 10.71, 38.98], [1.43, 11.97, 38.09], [-3.64, 5.57, 37.07], [-3.65, 5.57, 35.1], [-3.66, 5.57, 33.1], [0.42, 10.66, 32.13], [1.43, 11.91, 31.17], [1.44, 11.85, 29.0], [0.85, 13.44, 38.98], [-4.23, 7.05, 38.09], [-3.21, 8.3, 37.07], [-3.21, 8.31, 35.1], [-3.2, 8.3, 33.12], [0.85, 13.39, 32.11], [-4.22, 7.0, 31.2], [-4.22, 7.12, 29.04], [-4.81, 8.52, 38.98], [-3.79, 9.78, 38.09], [-2.77, 11.03, 37.07], [-2.78, 11.04, 35.1], [-2.78, 11.08, 33.09], [-4.8, 8.48, 32.16], [-3.79, 9.72, 31.21], [-3.78, 9.84, 28.89]], "relaxed_positions_A": [[0.07, 11.18, 7.1], [-1.58, 9.35, 7.51], [-4.59, 8.99, 7.62], [-3.14, 9.85, 8.24], [2.85, 6.55, 8.31], [-0.65, 13.57, 8.19], [2.6, 4.0, 8.12], [0.0, 11.27, 9.78], [-2.96, 9.15, 9.94], [-0.22, 8.72, 9.78], [-0.32, 13.05, 9.87], [1.18, 6.27, 10.44], [4.34, 5.86, 10.9], [2.5, 3.82, 11.17], [-3.36, 7.66, 12.24], [0.94, 2.03, 12.36], [-2.0, 10.14, 12.87], [-0.47, 9.34, 13.45], [-0.64, 12.69, 13.53], [2.04, 5.21, 13.55], [5.35, 7.57, 13.61], [-3.47, 7.74, 15.03], [-0.17, 10.1, 15.09], [-3.58, 10.28, 15.11], [2.35, 5.97, 15.19], [3.88, 5.17, 15.77], [0.94, 5.62, 16.28], [5.24, 7.65, 16.4], [-0.63, 11.48, 17.48], [-2.42, 9.45, 17.6], [0.73, 1.34, 18.1], [-3.83, 9.79, 18.69], [2.1, 6.45, 18.77], [4.78, 6.27, 18.79], [1.98, 3.91, 18.85], [-0.73, 11.4, 20.27], [-3.53, 9.04, 20.33], [-0.84, 8.86, 20.35], [-1.01, 13.17, 20.42], [0.52, 6.31, 21.01], [3.67, 5.86, 21.52], [1.88, 3.83, 21.64], [-4.09, 7.57, 22.83], [0.39, 2.02, 22.65], [-2.57, 10.41, 23.41], [-1.07, 9.46, 23.76], [-1.24, 12.71, 24.52], [1.31, 5.29, 24.55], [4.87, 7.66, 23.92], [-4.25, 7.81, 25.67], [-0.57, 10.2, 25.32], [1.82, 2.82, 25.66], [1.68, 6.2, 26.08], [2.96, 5.11, 26.88], [0.12, 6.28, 27.01], [4.71, 8.05, 26.52], [0.07, 3.53, 7.1], [4.51, 9.35, 7.51], [1.51, 8.99, 7.62], [2.96, 9.85, 8.24], [-3.24, 6.55, 8.31], [-0.65, 5.92, 8.19], [2.6, 11.65, 8.12], [0.0, 3.62, 9.78], [3.13, 9.15, 9.94], [-0.22, 1.07, 9.78], [-0.32, 5.39, 9.87], [-4.91, 6.27, 10.44], [-1.76, 5.86, 10.9], [2.5, 11.48, 11.17], [2.73, 7.66, 12.24], [0.94, 9.69, 12.36], [4.09, 10.14, 12.87], [-0.47, 1.69, 13.45], [-0.64, 5.03, 13.53], [-4.05, 5.21, 13.55], [-0.75, 7.57, 13.61], [2.63, 7.74, 15.03], [-0.17, 2.44, 15.09], [2.52, 10.28, 15.11], [-3.75, 5.97, 15.19], [-2.21, 5.17, 15.77], [0.94, 13.28, 16.28], [-0.86, 7.65, 16.4], [-0.63, 3.82, 17.48], [3.67, 9.45, 17.6], [0.73, 8.99, 18.1], [2.26, 9.79, 18.69], [-4.0, 6.45, 18.77], [-1.32, 6.27, 18.79], [1.98, 11.56, 18.85], [-0.73, 3.74, 20.27], [2.57, 9.04, 20.33], [-0.84, 1.21, 20.35], [-1.01, 5.51, 20.42], [0.52, 13.97, 21.01], [-2.42, 5.86, 21.52], [1.88, 11.48, 21.64], [2.15, 7.61, 22.74], [0.32, 9.59, 22.62], [3.49, 10.23, 23.25], [-1.04, 1.79, 23.71], [-1.39, 5.1, 24.38], [1.53, 12.86, 24.74], [-1.51, 7.71, 24.08], [2.29, 7.78, 25.49], [-0.69, 2.62, 25.29], [1.96, 10.37, 25.76], [-4.44, 6.16, 26.32], [-2.74, 5.55, 26.92], [-0.12, 13.53, 26.98], [-1.61, 8.12, 26.56], [1.71, 3.62, 38.97], [2.73, 4.88, 38.08], [3.74, 6.14, 37.06], [3.74, 6.14, 35.09], [3.73, 6.13, 33.07], [1.71, 3.58, 32.07], [2.73, 4.83, 31.0], [2.82, 4.95, 28.93], [2.15, 6.36, 38.97], [3.16, 7.62, 38.08], [4.18, 8.87, 37.06], [4.18, 8.88, 35.09], [4.19, 8.87, 33.1], [2.14, 6.3, 32.06], [3.18, 7.56, 31.15], [2.97, 7.67, 29.08], [4.76, 7.45, 38.97], [-0.32, 1.06, 38.08], [0.7, 2.31, 37.06], [0.69, 2.32, 35.09], [0.71, 2.35, 33.1], [4.76, 7.39, 32.1], [-0.33, 1.0, 31.19], [-0.27, 1.13, 29.12], [-0.9, 2.53, 38.97], [0.12, 3.79, 38.08], [1.13, 5.04, 37.06], [1.13, 5.05, 35.09], [1.11, 5.06, 33.06], [-0.92, 2.49, 32.12], [0.1, 3.74, 31.1], [-0.07, 3.74, 29.04], [-0.47, 5.26, 38.97], [0.55, 6.52, 38.08], [1.57, 7.78, 37.06], [1.56, 7.78, 35.09], [1.57, 7.76, 33.09], [-0.48, 5.22, 32.05], [0.54, 6.48, 31.05], [0.44, 6.42, 29.01], [-0.03, 8.0, 38.97], [0.99, 9.26, 38.08], [2.0, 10.51, 37.06], [2.0, 10.52, 35.09], [2.0, 10.53, 33.1], [-0.01, 7.95, 32.11], [0.99, 9.2, 31.17], [0.93, 9.24, 28.77], [2.58, 9.09, 38.97], [3.6, 10.35, 38.08], [-1.48, 3.95, 37.06], [-1.48, 3.96, 35.09], [-1.48, 3.98, 33.08], [2.58, 9.04, 32.12], [3.59, 10.29, 31.17], [3.54, 10.27, 28.75], [-3.08, 4.17, 38.97], [-2.06, 5.43, 38.08], [-1.04, 6.68, 37.06], [-1.05, 6.69, 35.09], [-1.04, 6.67, 33.08], [-3.08, 4.11, 32.09], [-2.1, 5.36, 31.03], [-2.33, 5.41, 28.94], [-2.64, 6.9, 38.97], [-1.63, 8.16, 38.08], [-0.61, 9.42, 37.06], [-0.61, 9.42, 35.09], [-0.6, 9.42, 33.1], [-2.66, 6.83, 32.11], [-1.63, 8.11, 31.2], [-1.71, 8.16, 29.22], [-2.21, 9.64, 38.97], [-1.19, 10.9, 38.08], [-0.17, 12.15, 37.06], [-0.18, 12.16, 35.09], [-0.2, 12.17, 33.08], [-2.22, 9.59, 32.13], [-1.2, 10.84, 31.13], [-1.2, 10.85, 29.04], [-1.77, 12.37, 38.97], [-0.75, 13.63, 38.08], [0.26, 14.88, 37.06], [0.26, 14.89, 35.09], [0.25, 14.89, 33.1], [-1.78, 12.33, 32.05], [-0.74, 13.59, 31.04], [-0.55, 13.61, 28.99], [0.41, 10.73, 38.97], [1.42, 11.99, 38.08], [-3.66, 5.59, 37.06], [-3.66, 5.6, 35.09], [-3.67, 5.6, 33.09], [0.41, 10.67, 32.11], [1.41, 11.94, 31.15], [1.38, 11.78, 29.03], [0.84, 13.46, 38.97], [-4.24, 7.07, 38.08], [-3.22, 8.32, 37.06], [-3.22, 8.33, 35.09], [-3.22, 8.32, 33.11], [0.83, 13.42, 32.1], [-4.24, 7.02, 31.18], [-4.27, 7.24, 28.98], [-4.82, 8.54, 38.97], [-3.8, 9.8, 38.08], [-2.79, 11.06, 37.06], [-2.79, 11.06, 35.09], [-2.79, 11.09, 33.08], [-4.81, 8.5, 32.14], [-3.8, 9.74, 31.17], [-3.84, 9.91, 28.8]], "largest_force_eV_per_A": 0.068}, "run_times": ["structure search with the learned potential PET-MAD and D3 (224 atoms): 722 s on 16 vCPUs (AMD EPYC).", "r²SCAN+rVV10 potentials and edges of a bulk crystal in our DFT code (28 atoms): 15 s on 16 vCPUs (AMD EPYC).", "HSE06 band edges of a bulk crystal in our DFT code (28 atoms): 9 s on 60 vCPUs (AMD EPYC).", "r²SCAN+rVV10 relaxation of a slab in our DFT code, 5 runs (112 to 224 atoms): 58 to 1,691 s each on 16 vCPUs (AMD EPYC).", "r²SCAN+rVV10 single point of a slab in our DFT code, 2 runs (224 atoms): 799 to 1,237 s each on 60 vCPUs (Intel Xeon).", "r²SCAN+rVV10 single point of a slab in our DFT code, 3 runs (112 atoms): 115 to 209 s each on 16 vCPUs (AMD EPYC)."]}